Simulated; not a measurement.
{"material": "P4/mmm NbRu(110) on C2/c Y₂SiO₅(20-1)", "family": "metals on semiconductors and insulators", "design": {"substrate": "Y2SiO5", "film": "NbRu", "fit": 1}, "method": "One abrupt interface between two stoichiometric slabs in vacuum, at 0 K, with the film strained to the substrate. Indices are on the axes of each space group's standard setting. Each crystal was relaxed beforehand in r²SCAN+rVV10 in VASP. The learned potential PET-MAD ranked its faces and endings, and with D3 chose the arrangement, and but for magnetic metals and some other magnets set the film's thinning and inner displacements and each slab's far face, which DFT holds as they are. r²SCAN+rVV10 in our DFT code (PAW, 480 eV, dipole correction) relaxed up to 6 Å on each side of the interface, and the same atoms of each slab alone, for up to three pairs of endings. The values are those of the pair with the highest work of separation less the cost of its two cuts, which is the potential's less what the bare slabs gain in DFT. Band edges are those of the unstrained bulk crystals in HSE06, plus any spin–orbit shift from r²SCAN in VASP, lined up by the atoms' potentials in each slab's middle, and followed to the interface along any field there.", "check_against_measurements": {"summary": "The barriers were compared with published measurements on 249 pairs, whatever face was measured and with a pair's two barriers related by its measured gap, and were 0.45 eV off for electrons and 0.53 for holes (root mean square), with the largest misses on wide gaps. Their differences between two substrates under one metal beat predicting none, though for electrons only narrowly without the gaps of over 5 eV, but those between two metals on one substrate didn't: they were 0.44 eV off against 0.38, though 70% of those measured at 0.2 eV or more had the right sign. The works were compared with those of 62 pairs, mostly from liquid drops on ceramics or glass and then raised by 28% (the median by which the solid metals' calculated surface energies exceed their liquids' measured surface tensions), and were 0.76 J/m² too high on average, most of all on nitrides, SiC and diamond, and their differences were worse than predicting none (1.04 against 0.54 J/m²). The dipole is unchecked. Where two metals' barriers were calculated to differ by 0.65 eV or more, the measured difference was typically a third of that, so a ranking of metals is the calculation's, and may not hold in real contacts. The 25 electron barriers that were calculated at 0.6 eV or less, with 1.5 eV or more for holes, were 0.5 eV too low on average. About a fifth of the library was added after this comparison: most of its magnets, ordered alloys and semimetals, every crystal of over 24 atoms, and those with Pr, Nd or a noble gas. Eleven electron barriers with those metals, seven of them Cr's, were then 0.77 eV off, or 0.43 without Cr on BN, which was 2.2 eV too low. Three more were stopped unfinished.", "properties": {"electron barrier": {"bar": "missed, with an error in a change of substrate of 0.63 eV, against a bar of 0.40 and 1.31 for predicting no change", "least_change_taken_as_resolved": "0.65 eV"}, "hole barrier": {"bar": "missed, with an error in a change of substrate of 0.80 eV, against a bar of 0.40 and 1.71 for predicting no change", "least_change_taken_as_resolved": "0.8 eV"}}, "failed": {"a barrier's change between two metals on one substrate": "an error of 0.44 eV, against a bar of 0.40 and 0.38 for predicting no change", "work of separation": "an error in a change of 1.04 J/m², against a bar of 0.45 and 0.54 for predicting no change"}}, "known_limit": "Against measurements of liquid metals on crystals with a gap, this method's works of separation did worse than predicting no change. They are those of ideal, clean faces, and can be many times the measured ones, above all on diamond, SiC and nitrides. Our DFT code often warns that a k-mesh, which is shifted off Γ, lacks the crystal's symmetry. For 107 bulk crystals with that warning, the HSE06 gaps were within 0.1 eV of VASP's. Its effect on the slabs is untested.", "warnings": ["Only those faces of Y₂SiO₅ that have small cells were tried, so it may have one of lower energy.", "Nothing tests how far the two crystals would react in time, or whether this interface could be grown. Other faces, endings or oxygen contents can give very different values."], "substrate": {"formula": "Y2SiO5", "space_group": "C2/c", "lattice_lengths_A": [14.412, 6.704, 10.377], "face": "(20-1)", "cells_in_the_ending": 1, "outer_planes_before_relaxing": "O, YO at 1.0 Å, YSiO₂ at 1.5 Å, O at 1.6 Å", "on_the_relaxed_bare_face": "each element's outermost atom lies at a depth of 0.0 Å for O, 0.9 Å for Y and 1.1 Å for Si", "hse06_gap_eV": 6.56, "r2scan_rvv10_gap_without_spin_orbit_coupling_eV": 5.42, "spin_orbit_coupling_included": true, "bare_ionisation_energy_eV": 7.45, "bare_electron_affinity_eV": 0.89}, "film": {"formula": "NbRu", "space_group": "P4/mmm", "lattice_lengths_A": [3.039, 3.039, 3.399], "face": "(110)", "cells_in_the_ending": 1, "outer_planes_before_relaxing": "NbRu, NbRu at 2.1 Å", "on_the_relaxed_bare_face": "each element's outermost atom lies at a depth of 0.0 Å for Nb and 0.2 Å for Ru", "note": "The lattice lengths are the unstrained crystal's, and the bare levels the strained film's.", "bare_work_function_eV": 4.51}, "fit": "4 cells of NbRu(110) on 1 of Y₂SiO₅(20-1), with [001] along [010], in 59.9 Å² and 144 atoms; the film is strained by +4.0% and −1.4% in the plane and −1.7% along its normal", "values": {"electron_barrier_eV": 1.88, "hole_barrier_eV": 4.68, "work_of_separation_J_per_m2": 1.94, "shortest_distance_across_A": 1.99, "interface_dipole_eV": 1.75}, "standard_errors": {}, "definitions": {"electron_barrier_eV": "The substrate's conduction edge less the Fermi level.", "hole_barrier_eV": "The Fermi level less the substrate's valence edge.", "work_of_separation_J_per_m2": "The energy to part the interface into two relaxed slabs, with the film still strained.", "shortest_distance_across_A": "The shortest distance between an atom of the substrate and one of the film.", "interface_dipole_eV": "How far joining raises the film's levels against the substrate's, from where a common vacuum level puts them."}, "search": ["the learned potential PET-MAD, with D3's dispersion, relaxed 32 placings, and has a work of separation of 2.16 J/m² for this one", "Y₂SiO₅ ends, before relaxing and in one cell of its face, in O, YO at 1.0 Å, YSiO₂ at 1.5 Å, O at 1.6 Å", "NbRu ends, before relaxing and in one cell of its face, in NbRu, NbRu at 2.1 Å"], "other_endings": [], "bonding": "shortest distance across 1.99 Å (Nb–O, the film's atom first); contacts within 1.17 times their covalent radii and 0.7 Å of both atoms' shortest: Nb–O 6.7 per nm² at 1.99–2.50 Å, Ru–O 1.7 per nm² at 2.18 Å, Ru–Y 6.7 per nm² at 2.98–3.52 Å, Nb–Y 1.7 per nm² at 3.18 Å", "structure": {"cell_A": [[6.704, 0.0, 0.0], [-3.352, 8.938, 0.0], [0.0, 0.0, 46.08]], "symbols": "O O Y O Si Y O O O O Y Si O Y O O O O Y O Si Y O O O O Y Si O Y O O O O Y O Si Y O O O O Y Si O Y O O O O Y O Si Y O O O O Y Si O Y O O O O Y O Si Y O O O O Y Si O Y O O O O Y O Si Y O O O O Y Si O Y O O Nb Ru Nb Ru Nb Ru Nb Ru Nb Ru Nb Ru Nb Ru Nb Ru Nb Ru Nb Ru Nb Ru Nb Ru Nb Ru Nb Ru Nb Ru Nb Ru Nb Ru Nb Ru Nb Ru Nb Ru Nb Ru Nb Ru Nb Ru Nb Ru", "substrate_atoms": 96, "positions_from_the_learned_potential_A": [[3.13, 0.92, 6.6], [0.35, 5.81, 7.15], [-1.75, 5.24, 7.54], [-1.77, 7.51, 7.55], [2.76, 1.95, 7.75], [0.36, 7.99, 7.72], [2.53, 8.72, 7.97], [3.58, 3.39, 7.63], [3.18, 6.13, 8.57], [3.43, 1.19, 9.08], [5.62, 1.94, 8.62], [3.66, 7.71, 8.54], [1.22, 2.35, 8.22], [1.45, 4.76, 8.7], [-0.76, 4.15, 9.09], [0.81, 6.86, 9.7], [-2.51, 8.21, 9.99], [-0.61, 1.83, 10.65], [1.71, 1.26, 10.79], [1.45, 3.86, 10.97], [0.59, 7.22, 11.25], [-0.81, 4.04, 11.32], [3.84, 4.97, 11.42], [-0.07, 8.68, 11.53], [3.36, 2.42, 11.88], [-0.44, 6.15, 11.91], [-2.5, 7.12, 12.0], [2.74, 3.92, 12.01], [1.94, 7.29, 12.21], [5.06, 0.92, 12.4], [0.65, 0.38, 12.61], [-0.98, 2.97, 13.27], [2.37, 4.36, 13.52], [4.0, 6.96, 14.18], [1.71, 6.41, 14.39], [5.29, 0.04, 14.58], [-0.61, 3.41, 14.78], [0.85, 0.22, 14.79], [2.91, 1.18, 14.88], [0.01, 4.91, 14.91], [-0.01, 7.56, 15.42], [0.44, 2.36, 15.45], [2.5, 3.32, 15.54], [3.96, 0.13, 15.55], [4.77, 3.5, 15.75], [-1.71, 6.06, 15.94], [2.7, 5.52, 16.15], [-2.37, 8.11, 16.81], [4.33, 0.57, 17.06], [2.7, 3.16, 17.72], [4.99, 2.62, 17.93], [-1.94, 5.18, 18.12], [-2.74, 8.55, 18.32], [2.5, 5.36, 18.33], [0.44, 6.33, 18.42], [-0.01, 1.12, 18.45], [0.01, 3.77, 18.96], [2.91, 7.5, 18.99], [0.85, 8.47, 19.07], [-0.61, 5.27, 19.09], [-1.41, 8.64, 19.28], [1.71, 2.27, 19.48], [4.0, 1.73, 19.68], [2.37, 4.32, 20.35], [-0.98, 5.71, 20.6], [0.65, 8.31, 21.26], [-1.64, 7.76, 21.47], [1.94, 1.39, 21.66], [2.75, 4.75, 21.84], [4.19, 1.55, 21.88], [-0.45, 2.52, 22.04], [3.4, 6.22, 22.01], [3.35, 8.9, 22.5], [3.74, 3.69, 22.61], [-0.86, 4.68, 22.57], [0.63, 1.46, 22.66], [1.4, 4.86, 22.77], [1.64, 7.39, 22.96], [-0.65, 6.86, 23.26], [4.33, 0.45, 23.93], [1.06, 1.87, 24.16], [-0.51, 4.52, 24.75], [1.76, 3.95, 24.88], [1.53, 6.49, 25.11], [4.13, 0.85, 25.48], [-0.8, 6.64, 25.44], [-2.78, 7.76, 25.56], [3.29, 2.26, 25.62], [3.59, 5.19, 25.81], [-0.09, 8.64, 26.28], [1.09, 0.94, 26.3], [2.86, 6.63, 26.05], [5.52, 1.17, 26.26], [5.14, 3.48, 26.31], [0.7, 3.15, 26.65], [2.34, 7.09, 27.54], [0.52, 1.22, 39.48], [2.21, 7.92, 39.33], [0.52, 3.45, 37.38], [5.54, 1.22, 37.34], [0.51, 1.22, 35.2], [-1.16, 3.46, 35.2], [0.51, 3.36, 33.15], [5.41, 1.24, 33.09], [0.42, 1.06, 30.98], [-0.94, 3.46, 30.99], [0.66, 3.39, 28.62], [5.52, 1.41, 28.93], [3.87, 5.69, 39.48], [2.21, 3.45, 39.33], [-2.84, 7.92, 37.38], [2.19, 5.69, 37.34], [3.86, 5.69, 35.2], [2.19, 7.92, 35.2], [-2.85, 7.85, 33.01], [2.01, 5.69, 33.11], [3.85, 5.79, 31.05], [1.94, 7.95, 30.86], [-2.85, 7.7, 28.97], [2.06, 5.51, 28.99], [3.87, 1.22, 39.48], [-1.15, 7.92, 39.33], [3.87, 3.45, 37.38], [2.19, 1.22, 37.34], [3.86, 1.22, 35.2], [2.19, 3.46, 35.2], [3.85, 3.59, 32.94], [2.28, 1.22, 33.1], [3.86, 1.27, 30.85], [2.0, 3.41, 31.04], [3.93, 3.72, 29.25], [2.04, 1.07, 29.09], [0.52, 5.69, 39.48], [-1.15, 3.45, 39.33], [0.52, 7.92, 37.38], [-1.17, 5.69, 37.34], [0.51, 5.69, 35.2], [-1.16, 7.92, 35.2], [0.53, 7.95, 33.11], [-1.02, 5.67, 33.12], [0.49, 5.68, 30.88], [-0.97, 7.9, 31.01], [0.32, 8.0, 28.49], [-1.03, 5.81, 28.82]], "relaxed_positions_A": [[3.13, 0.92, 6.6], [0.35, 5.81, 7.15], [-1.75, 5.24, 7.54], [-1.77, 7.51, 7.55], [2.76, 1.95, 7.75], [0.36, 7.99, 7.72], [2.53, 8.72, 7.97], [3.58, 3.39, 7.63], [3.18, 6.13, 8.57], [3.43, 1.19, 9.08], [5.62, 1.94, 8.62], [3.66, 7.71, 8.54], [1.22, 2.35, 8.22], [1.45, 4.76, 8.7], [-0.76, 4.15, 9.09], [0.81, 6.86, 9.7], [-2.51, 8.21, 9.99], [-0.61, 1.83, 10.65], [1.71, 1.26, 10.79], [1.45, 3.86, 10.97], [0.59, 7.22, 11.25], [-0.81, 4.04, 11.32], [3.84, 4.97, 11.42], [-0.07, 8.68, 11.53], [3.36, 2.42, 11.88], [-0.44, 6.15, 11.91], [-2.5, 7.12, 12.0], [2.74, 3.92, 12.01], [1.94, 7.29, 12.21], [5.06, 0.92, 12.4], [0.65, 0.38, 12.61], [-0.98, 2.97, 13.27], [2.37, 4.36, 13.52], [4.0, 6.96, 14.18], [1.71, 6.41, 14.39], [5.29, 0.04, 14.58], [-0.61, 3.41, 14.78], [0.85, 0.22, 14.79], [2.91, 1.18, 14.88], [0.01, 4.91, 14.91], [-0.01, 7.56, 15.42], [0.44, 2.36, 15.45], [2.5, 3.32, 15.54], [3.96, 0.13, 15.55], [4.77, 3.5, 15.75], [-1.71, 6.06, 15.94], [2.7, 5.52, 16.15], [-2.37, 8.11, 16.81], [4.33, 0.57, 17.06], [2.7, 3.16, 17.72], [4.99, 2.62, 17.93], [-1.94, 5.18, 18.12], [-2.74, 8.55, 18.32], [2.5, 5.36, 18.33], [0.44, 6.33, 18.42], [-0.01, 1.12, 18.45], [0.01, 3.77, 18.96], [2.91, 7.5, 18.99], [0.85, 8.47, 19.07], [-0.61, 5.27, 19.09], [-1.41, 8.64, 19.28], [1.71, 2.27, 19.48], [4.0, 1.73, 19.68], [2.37, 4.32, 20.35], [-0.98, 5.71, 20.6], [0.65, 8.31, 21.26], [-1.64, 7.76, 21.47], [1.94, 1.39, 21.66], [2.75, 4.75, 21.85], [4.2, 1.54, 21.9], [-0.45, 2.53, 21.99], [3.38, 6.24, 21.99], [3.33, 8.92, 22.48], [3.77, 3.7, 22.57], [-0.85, 4.68, 22.6], [0.62, 1.48, 22.64], [1.41, 4.86, 22.79], [1.64, 7.4, 22.99], [-0.65, 6.86, 23.24], [4.28, 0.45, 23.91], [1.01, 1.92, 24.14], [-0.54, 4.53, 24.76], [1.72, 3.97, 24.95], [1.49, 6.5, 25.13], [4.08, 0.86, 25.46], [-0.84, 6.65, 25.43], [-2.83, 7.79, 25.48], [3.24, 2.28, 25.58], [3.6, 5.23, 25.78], [-0.16, 8.66, 26.26], [1.04, 0.95, 26.28], [2.84, 6.67, 26.03], [5.48, 1.19, 26.22], [5.07, 3.48, 26.33], [0.62, 3.13, 26.67], [2.39, 7.11, 27.55], [0.54, 1.23, 39.53], [2.23, 7.93, 39.38], [0.54, 3.46, 37.42], [5.57, 1.23, 37.39], [0.54, 1.23, 35.25], [-1.13, 3.46, 35.24], [0.55, 3.4, 33.15], [5.51, 1.24, 33.16], [0.43, 1.08, 31.01], [-0.89, 3.5, 31.05], [0.66, 3.46, 28.63], [5.45, 1.44, 29.01], [3.9, 5.7, 39.53], [2.23, 3.46, 39.38], [-2.81, 7.93, 37.42], [2.21, 5.69, 37.39], [3.89, 5.7, 35.25], [2.22, 7.93, 35.24], [-2.82, 7.78, 33.0], [1.99, 5.7, 33.14], [3.86, 5.74, 31.1], [1.97, 7.97, 30.94], [-2.88, 7.68, 29.1], [2.09, 5.47, 28.96], [3.9, 1.23, 39.53], [-1.12, 7.93, 39.38], [3.9, 3.46, 37.42], [2.21, 1.23, 37.39], [3.89, 1.23, 35.25], [2.22, 3.46, 35.24], [3.89, 3.63, 32.98], [2.23, 1.22, 33.15], [3.87, 1.33, 30.94], [2.02, 3.4, 31.04], [3.98, 3.72, 29.3], [1.99, 1.05, 29.1], [0.54, 5.7, 39.53], [-1.12, 3.46, 39.38], [0.54, 7.93, 37.42], [-1.14, 5.69, 37.39], [0.54, 5.7, 35.25], [-1.13, 7.93, 35.24], [0.54, 7.99, 33.13], [-0.94, 5.7, 33.15], [0.54, 5.72, 30.9], [-0.92, 7.93, 31.05], [0.27, 7.99, 28.55], [-1.02, 5.83, 28.85]], "largest_force_eV_per_A": 0.07}, "run_times": ["structure search with the learned potential PET-MAD and D3 (144 atoms): 406 s on 16 vCPUs (AMD EPYC).", "r²SCAN+rVV10 potentials and edges of a bulk crystal in our DFT code (32 atoms): 22 s on 16 vCPUs (Intel Xeon).", "HSE06 band edges of a bulk crystal in our DFT code (32 atoms): 7 s on 60 vCPUs (AMD EPYC).", "r²SCAN+rVV10 relaxation of a slab in our DFT code, 3 runs (48 to 144 atoms): 113 to 884 s each on 16 vCPUs (Intel Xeon).", "r²SCAN+rVV10 single point of a slab in our DFT code (144 atoms): 207 s on 60 vCPUs (Intel Xeon).", "r²SCAN+rVV10 single point of a slab in our DFT code, 2 runs (48 to 96 atoms): 81 to 137 s each on 16 vCPUs (Intel Xeon)."]}